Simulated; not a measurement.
{"series": "The size of Se on a site of O in crystals with a gap, at the charge +2", "what_changes": "the host", "about": "These values are gathered from the members' own records, and the series may have further members that aren't given here. A pair of members is compared in the methods that have both. The methods disagree on it if two put it in opposite orders, each by more than any stated margin, and it's otherwise too close to tell if one is within that margin. Signs are counted likewise. A percentage is null where the mean size is within the margin. Agreement between methods doesn't show that they're right.", "quantities": [{"quantity": "the relaxation volume with the Fermi level tied to the conduction band's edge, in Å³", "methods_and_checks": ["Plane-wave PAW DFT, from supercells' stresses, with each method on its own lattice. Against measurements, and as a share of their mean size, HSE06 missed the volumes of 12 dopants in Si, Ge, GaAs and diamond by 20% on average, the pressure shifts of 16 levels in Si, Ge, GaAs and InP by 19%, and the traceless dipoles of 6 defects in Si and diamond by 26%, with every clear sign right. Most of those levels' shifts are largely the band's own. No other host was checked, and so no oxide or nitride."], "members": [{"member": "bixbyite In2O3", "HSE06": 30.3, "DD-r²SCAN": 29.1, "r²SCAN": 29.3}, {"member": "crystalline InGaZnO4 with Ga and Zn ordered", "HSE06": 31.7, "DD-r²SCAN": 29.0, "r²SCAN": 28.2}, {"member": "monoclinic HfO2", "HSE06": 9.9, "DD-r²SCAN": 11.0, "r²SCAN": 11.0}, {"member": "monoclinic ZrO2", "HSE06": 10.9, "DD-r²SCAN": 13.4, "r²SCAN": 13.3}, {"member": "wurtzite ZnO", "HSE06": 27.6, "DD-r²SCAN": 26.5, "r²SCAN": 25.3, "HSEsol": 25.9}, {"member": "β-Ga2O3", "HSE06": 28.5, "DD-r²SCAN": 27.7, "r²SCAN": 27.8}], "agreement": {"margin": 0.7, "all methods": {"on_each_member's_sign": {"agree": 6, "disagree": 0}, "on_each_pair's_order": {"agree": 13, "disagree": 1, "too_close_to_tell": 1}}, "DD-r²SCAN against HSE06": {"on_each_member's_sign": {"agree": 6, "disagree": 0}, "on_each_pair's_order": {"agree": 14, "disagree": 0, "too_close_to_tell": 1}, "mean_difference": -0.367, "mean_absolute_difference_as_percent_of_the_mean_size": 6.8, "mean_absolute_difference_in_changes_between_members_as_percent_of_their_mean_size": 19.8}, "r²SCAN against HSE06": {"on_each_member's_sign": {"agree": 6, "disagree": 0}, "on_each_pair's_order": {"agree": 13, "disagree": 1, "too_close_to_tell": 1}, "mean_difference": -0.667, "mean_absolute_difference_as_percent_of_the_mean_size": 7.9, "mean_absolute_difference_in_changes_between_members_as_percent_of_their_mean_size": 23.8}}}]}